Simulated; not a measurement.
{"title": "Diffusion of Ga through ordered TiTaN₂, as an interstitial", "series": ["Ga in conducting nitrides, between the sites", "Guests in ordered TiTaN₂, between the sites"], "method": "Plane-wave PAW DFT in our DFT code, in a neutral periodic cell of the ideal crystal, of fixed size, at 0 K, with no zero-point energy or spin–orbit coupling. The learned potential PET-OMat-S 1.0 proposed starting structures, and gives none of the values. r²SCAN relaxed them with quicker settings: a 2×2×2 k-mesh, a smearing of 0.2 eV, coarser grids, larger cores for a host's late metals, and plane waves that fade out around 390 eV. r²SCAN's energies are single points at those structures, on a 6×6×6 mesh (interpolated from a coarser one) with that cutoff at 510 eV and a search for lower electronic and magnetic states, and are extrapolated from a smearing of 0.1 eV to none. PBEsol, RPBE and optB86b-vdW gave single points on the coarse mesh, with spin only where r²SCAN has moments and with those structures stretched to each one's own lattice, and take r²SCAN's correction for the mesh. Tantalum has 13 valence electrons.", "search": "The potential found 27 forms and tried 119 paths between them. r²SCAN then made 36 relaxations, screened the saddles that could matter by single points, and made 33 climbing-image elastic bands, from bent starts. No saddle's vibrations were calculated. The search lets the guest push out a host atom that stays near, but adds no other defect to the ideal crystal. This is diffusion through the perfect lattice, while in a real film grain boundaries are often much faster.", "definitions": "The migration barrier is the highest saddle of the lowest path found on which the guest can travel without end, over the defect's lowest form. The highest saddle over the guest's own element is the solution energy plus the barrier. The guest comes from orthorhombic (α) Ga. A relaxation volume is by how much the defect would swell the crystal at a fixed shape (which the bulk modulus also assumes), and directions are on the conventional cell's three axes.", "known_errors": "Interstitials' barriers in compounds haven't been checked against measurements. In tests, a final mesh 1.6 times as dense moved 9 barriers by 0.01 eV on average (0.4% of their size, and 0.03 eV at most), and 21 vacancies' formation energies by 0.03 eV on average (1.4% of their size, and 0.13 eV at most). Cells of twice the size moved 14 barriers by 0.09 eV on average (3.0% of their size, and 0.39 eV at most), and 12 vacancies' formation energies by 0.07 eV on average (2.3% of their size, and 0.29 eV at most). VASP in our DFT code's place moved 7 barriers by 0.01 eV on average (0.3% of their size, and 0.02 eV at most), and 4 vacancies' formation energies by 0.01 eV on average (0.3% of their size, and 0.02 eV at most). The search can miss a lower path or form. Of 53 routes that a test searched again, twice as hard and with other potentials, 4 ended with a saddle or a resting form over 0.1 eV lower, and 2 with one that much higher, by up to 23% of the barrier. ", "host": {"name": "ordered TiTaN₂", "structure": "rock salt with its two metals in the γ-LiFeO₂ order, as a model of the random alloy", "space_group": "I4_1/amd (141)", "r²SCAN lattice constants, Å": [4.319, 4.319, 8.647], "r²SCAN bulk modulus, GPa": 322, "supercell": "128 sites, at least 12.22 Å from their images", "formation energy, eV per atom": {"r²SCAN": -1.5, "PBEsol": -1.53, "RPBE": -1.12, "optB86b-vdW": -1.53}, "r²SCAN mean Bader charges, e": {"Ti": 1.74, "Ta": 2.06, "N": -1.9}}, "values": {"migration barrier, eV": {"r²SCAN": 1.39, "PBEsol": 1.34, "RPBE": 1.39, "optB86b-vdW": 1.34}, "solution energy, eV": {"r²SCAN": 9.03, "PBEsol": 9.57, "RPBE": 8.86, "optB86b-vdW": 9.3}, "highest saddle over the guest's own element, eV": {"r²SCAN": 10.42, "PBEsol": 10.91, "RPBE": 10.25, "optB86b-vdW": 10.64}, "directions": "That barrier is for travel along [0 1 0] or any equivalent.", "migration barrier in all three dimensions, eV": {"r²SCAN": 1.69, "PBEsol": 1.56, "RPBE": 1.68, "optB86b-vdW": 1.59}, "with the guest never resting on a host atom's site": {"lowest such form over the lowest of all, eV": {"r²SCAN": 1.03, "PBEsol": 1.09, "RPBE": 1.25, "optB86b-vdW": 1.14}, "migration barrier from that form, eV": {"r²SCAN": 0.37, "PBEsol": 0.25, "RPBE": 0.14, "optB86b-vdW": 0.19}}, "agreement": "r²SCAN, PBEsol, RPBE and optB86b-vdW put the migration barrier from 1.34 to 1.39 eV, a spread of 4% of r²SCAN's value."}, "rates": {"about": "Each is log₁₀ of a rate in s⁻¹, as ν exp(−E/kT) with that functional's energy. ν is 3.2 THz, the frequency in a sine-shaped well of the limiting hop's r²SCAN height, length and mass. That leaves out the entropy and the number of equivalent hops, which can add two or more decades, and an error of 0.1 eV is 0.75 decades at 400 °C.", "one interstitial's passages over the highest saddle": {"100 °C": {"r²SCAN": -6.3, "PBEsol": -5.6, "RPBE": -6.2, "optB86b-vdW": -5.5}, "400 °C": {"r²SCAN": 2.1, "PBEsol": 2.5, "RPBE": 2.1, "optB86b-vdW": 2.5}, "800 °C": {"r²SCAN": 6.0, "PBEsol": 6.2, "RPBE": 6.0, "optB86b-vdW": 6.2}}}, "the lowest form, in r²SCAN": {"form": "The guest is on a site of N, 0.08 Å from its centre. Empty or shared site: N (3.0 Å from the guest). An atom of N lies off the sites, 1.81 Å from the guest. An atom of N (3.9 Å from the guest) lies off the sites, 1.85 Å from an atom of Ti.", "guest's nearest atoms' distances, Å": {"N": [1.81]}, "guest's Bader charge, e": -0.57, "guest's Bader volume, Å³": 13.6, "guest's moment, μB": 0.0, "relaxation volume, Å³": 24.9, "atoms around the guest (x y z from it, Å)": "N -0.01 -1.28 -1.28; Ta 0.00 2.36 0.16; Ta -0.02 0.01 2.40; Ti 2.40 0.05 0.25; Ti -2.40 0.12 0.25; Ti -0.02 0.29 -2.41; Ta -0.04 -2.45 0.35; N 2.20 0.06 -2.02; N -2.22 0.09 -2.02; N 2.17 -2.14 0.14; N -2.21 -2.12 0.16; N 2.17 2.19 0.12; N 0.00 2.28 -2.10; N -2.17 2.21 0.10; N -0.03 2.12 2.30; N 2.15 0.01 2.30; N -2.17 -0.02 2.29; N 0.01 -2.20 2.40; Ta 1.81 -2.09 -2.03; Ta -1.83 -2.09 -2.04"}, "the highest saddle, in r²SCAN": {"on a hop in which": "an atom of Ti moves 1.38 Å and the guest moves 1.17 Å", "guest's nearest atoms' distances, Å": {"N": [1.84, 1.89, 1.98], "Ti": [2.21]}, "guest's Bader charge, e": 1.01, "guest's Bader volume, Å³": 9.2, "guest's moment, μB": 0.0, "relaxation volume, Å³": 23.6, "atoms around the guest (x y z from it, Å)": "N -0.63 0.14 -1.72; N 1.75 0.17 0.70; N -0.55 -1.80 0.62; Ti -1.45 0.60 1.56; Ta 1.81 0.15 -1.72; N -0.66 2.39 0.78; Ti -0.68 -2.13 -1.55; Ta 1.64 -2.09 0.78; N 1.53 -1.95 -1.45; Ti -0.60 2.45 -1.45; Ta 1.58 2.46 0.68; N 1.53 2.24 -1.50; N -3.07 0.16 0.65; N -0.50 0.16 3.13; Ta -2.87 0.16 -1.54; Ti 1.62 0.11 2.89; Ta -2.74 -2.04 0.74"}, "path": {"about": "Energies here are r²SCAN's with the quicker settings, over form A, which is the lowest with the final ones. These hops can be repeated without end, and each round advances the guest by 2.16 Å along [0 1 0] on average.", "forms": {"A": {"energy, eV": 0.0, "form": "The guest is on a site of N, 0.08 Å from its centre. Empty or shared site: N (3.0 Å from the guest). An atom of N lies off the sites, 1.81 Å from the guest. An atom of N (3.9 Å from the guest) lies off the sites, 1.85 Å from an atom of Ti."}, "B": {"energy, eV": 0.9, "form": "The guest lies off the sites, 1.75 Å from the nearest."}, "C": {"energy, eV": 1.02, "form": "The guest lies off the sites, 0.96 Å from the nearest. Empty or shared site: Ti (1.0 Å from the guest). An atom of Ti (2.2 Å from the guest) lies off the sites, 1.93 Å from an atom of N."}, "D": {"energy, eV": 0.91, "form": "The guest lies off the sites, 0.88 Å from the nearest. Empty or shared site: Ti (0.9 Å from the guest). An atom of Ti (2.2 Å from the guest) lies off the sites, 1.94 Å from an atom of N."}}, "hops": [{"from": "B", "to": "C", "in which": "the guest moves 0.83 Å and an atom of Ti moves 0.77 Å", "top, eV": 1.11}, {"from": "D", "to": "C", "in which": "an atom of Ti moves 1.38 Å and the guest moves 1.17 Å", "top, eV": 1.36}, {"from": "C", "to": "B", "in which": "the guest moves 0.83 Å and an atom of Ti moves 0.77 Å", "top, eV": 1.11}]}, "run_times": ["r²SCAN relaxation of the perfect supercell, in our DFT code (128 atoms): 82 s on 16 vCPUs (AMD EPYC).", "r²SCAN single points at the full cutoff, on the fine mesh with a search for lower electronic states, and on the coarse mesh, in our DFT code (128 atoms): 733 s on 32 vCPUs (AMD EPYC).", "single points in PBEsol, RPBE, optB86b-vdW, in our DFT code (128 atoms): 118 s on 8 vCPUs (AMD EPYC).", "relaxations of a reference crystal or molecule in each functional, in our DFT code, 10 runs (1 to 8 atoms): 5 to 110 s each on 8 vCPUs (AMD EPYC).", "a search for forms and paths with the learned potential PET-OMat-S 1.0, which only proposes structures (129 atoms): 2,044 s on 8 vCPUs (AMD EPYC).", "a stretch of the search for the lowest path, which is many r²SCAN relaxations and elastic bands, in our DFT code (129 atoms): 1,584 s on one H100.", "r²SCAN single points at the full cutoff, on the fine mesh with a search for lower electronic states, and on the coarse mesh, in our DFT code, 6 runs (129 atoms): 43 to 60 s each on one H100.", "single points in PBEsol, RPBE, optB86b-vdW, in our DFT code (129 atoms): 57 s on one H100."]}